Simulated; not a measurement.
{"property": "how strain changes a point defect's energies", "host": "diamond", "formula": "C", "defect": "Al on a site of C paired with N on a site of C", "symbol": "Al_C–N_C", "method": "Plane-wave PAW DFT, in a supercell of 256 sites with one k-point away from Γ, Gaussian smearing of 0.01 eV and no symmetry, at 0 K and without vibrations, dispersion or spin–orbit coupling. Each charge starts from its own lowest site, structure and spin, which a search of many sites, rebonded shapes and random moves had found in r²SCAN and HSE06, without strain and with an older build. HSE06 relaxed the atoms to 0.005 eV/Å without strain, and to 0.01 at each strain of the series. DD-r²SCAN and r²SCAN each moved the atoms again, without strain. Each method has its own lattice and elastic constants, and its cutoff's middle is 510 eV in HSE06, 570 eV in DD-r²SCAN and 570 eV in r²SCAN. DD-r²SCAN is a dielectric-dependent global hybrid on r²SCAN, whose 17.3% of exact exchange is the inverse of r²SCAN's optical permittivity. G₀W₀ gives only the slope of the host's gap, on r²SCAN's orbitals and lattice and among 6×6×6 k-points. Each relaxed cell was searched for lower electronic states, with an open shell's net spin held. A strained one starts from the unstrained structure and magnetic order, so another form may come lower under strain. Dipoles come from the stress less the perfect supercell's, averaged over the defect's own symmetry. Charged formation energies have Kumagai and Oba's correction, with r²SCAN's static permittivity and its slope in the strain. Their dipoles take the band edge's own slope, in place of the program's estimated offset.", "known_error": "Against measurements, and as a share of their mean size, HSE06 missed the volumes of 12 dopants in Si, Ge, GaAs and diamond by 20% on average, the pressure shifts of 16 levels in Si, Ge, GaAs and InP by 19%, and the traceless dipoles of 6 defects in Si and diamond by 26%, with every clear sign right. Most of those levels' shifts are largely the band's own. No other host was checked, and so no oxide or nitride.", "definitions": "Strain and stress are positive in tension. The conventional cell's a lies along x and its b in the plane of x and y, and tensors are listed as xx, yy, zz, yz, xz and xy. The elastic dipole is minus the formation energy's slope in the strain, with the atoms' chemical potentials fixed. The relaxation volume is that energy's slope in the pressure, where 1 Å³ is 6.24 meV/GPa. It's the crystal's change of volume at a fixed number of sites. An atom's listed neighbours are only its nearest, and may leave out bonds that are over about a tenth longer. A charged defect's values depend on where its electrons go, and have the Fermi level tied to the valence band's top unless they name the conduction band. Where a strain splits either edge, dipoles and slopes take its mean, while the series takes the highest valence state and the lowest conduction one. Under biaxial strain the crystal is a film on the named plane with a free face, and under uniaxial stress a bar along the named direction with free sides, both by linear elasticity. Slopes are for the printed orientation under each equivalent plane or direction. The series takes at each sign the one that lowers the energy most, as if the defect could turn. Each charge is oriented and turned by itself, so the difference of two charges' printed slopes needn't be a level's.", "notes": ["By the search it can also take the charge -2, at which it wasn't strained."], "host_crystal": {"space_group": "Fd-3m", "a_b_c_Å": {"HSE06": [3.546, 3.546, 3.546], "DD-r²SCAN": [3.546, 3.546, 3.546], "r²SCAN": [3.56, 3.56, 3.56]}, "volume_per_atom_Å3": {"HSE06": 5.57, "DD-r²SCAN": 5.57, "r²SCAN": 5.64}, "bulk_modulus_GPa": {"HSE06": 470, "DD-r²SCAN": 471, "r²SCAN": 451}, "elastic_constants_in_HSE06_GPa": {"C11": 1138, "C12": 137, "C44": 609}, "band_gap_eV": {"HSE06": 5.33, "DD-r²SCAN": 5.62, "r²SCAN": 4.36}, "gap_under_pressure_meV_per_GPa": {"HSE06": 5.3, "DD-r²SCAN": 5.5, "r²SCAN": 5.2, "G₀W₀": 6.2}, "dipole_to_add_per_unit_charge_for_the_conduction_band_in_HSE06_eV": [2.5, 2.5, 2.5, 0.0, 0.0, 0.0]}, "states": [{"charge": 1, "net_spin_μB": 1, "structure_in_HSE06": {"point_group_within_0.04_Å": "m", "in_words": "One Al has 1 N at 1.75 Å and 3 C at 1.76 to 1.82 Å, and lies on a site of C, which in the perfect crystal has 4 neighbours at a mean 1.53 Å. One N has 3 C at 1.50 to 1.51 Å and 1 Al at 1.75 Å, and lies 0.23 Å from a site of C, which in the perfect crystal has 4 neighbours at a mean 1.53 Å. The largest moments, in μB, are 0.27 on C.", "nearest_atoms_Å": ["Al -0.51 -0.50 0.50", "N 0.51 0.50 -0.50", "C -0.49 1.30 -1.30", "C 1.30 1.30 0.49", "C 1.30 -0.49 -1.30", "C -1.51 0.51 1.55", "C -1.51 -1.55 -0.51", "C 0.53 -1.56 1.56"]}, "Bader_charges_and_volumes_in_HSE06": "Al +2.40 e and 3.2 Å³; N -1.31 e and 7.8 Å³", "elastic_dipole_eV": {"HSE06": [24.3, 28.7, 28.7, 2.2, -2.1, 2.1], "DD-r²SCAN": [24.6, 28.9, 28.9, 2.3, -2.1, 2.1], "r²SCAN": [23.8, 28.6, 28.6, 2.0, -1.7, 1.7]}, "relaxation_volume_Å3": {"HSE06": 9.3, "DD-r²SCAN": 9.3, "r²SCAN": 9.6}, "relaxation_volume_with_the_Fermi_level_at_the_conduction_band_Å3": {"HSE06": 10.1, "DD-r²SCAN": 10.2, "r²SCAN": 10.4}, "slopes_of_the_formation_energy": {"meV_per_%_of_biaxial_strain": {"(0 0 1), (0 1 0)": {"HSE06": -461, "DD-r²SCAN": -471, "r²SCAN": -462}, "(1 0 0)": {"HSE06": -516, "DD-r²SCAN": -524, "r²SCAN": -520}}, "meV_per_%_of_strain_under_uniaxial_stress": {"[1 1 0], [1 0 -1]": {"HSE06": -250, "DD-r²SCAN": -254, "r²SCAN": -245}, "[1 -1 0], [1 0 1]": {"HSE06": -207, "DD-r²SCAN": -212, "r²SCAN": -211}, "[0 1 1]": {"HSE06": -278, "DD-r²SCAN": -282, "r²SCAN": -277}, "[0 1 -1]": {"HSE06": -233, "DD-r²SCAN": -237, "r²SCAN": -236}}}}, {"charge": 0, "net_spin_μB": 0, "structure_in_HSE06": {"point_group_within_0.04_Å": "3m", "in_words": "One Al has 1 N at 1.76 Å and 3 C at 1.76 Å, and lies on a site of C, which in the perfect crystal has 4 neighbours at a mean 1.53 Å. One N has 3 C at 1.50 Å and 1 Al at 1.76 Å, and lies 0.23 Å from a site of C, which in the perfect crystal has 4 neighbours at a mean 1.53 Å.", "nearest_atoms_Å": ["Al -0.51 0.51 -0.51", "N 0.51 -0.51 0.51", "C 1.30 -1.30 -0.49", "C -0.49 -1.30 1.30", "C 1.30 0.49 1.30", "C 0.52 1.52 -1.52", "C -1.52 -0.52 -1.52", "C -1.52 1.52 0.52"]}, "Bader_charges_and_volumes_in_HSE06": "Al +2.42 e and 3.1 Å³; N -1.29 e and 7.7 Å³", "elastic_dipole_eV": {"HSE06": [27.1, 27.1, 27.1, 1.0, -1.0, 1.0], "DD-r²SCAN": [27.3, 27.3, 27.3, 1.0, -1.0, 1.0], "r²SCAN": [26.8, 26.8, 26.8, 1.0, -1.0, 1.0]}, "relaxation_volume_Å3": {"HSE06": 9.2, "DD-r²SCAN": 9.3, "r²SCAN": 9.5}, "slopes_of_the_formation_energy": {"meV_per_%_of_biaxial_strain": {"(0 0 1), (0 1 0), (1 0 0)": {"HSE06": -476, "DD-r²SCAN": -486, "r²SCAN": -478}}, "meV_per_%_of_strain_under_uniaxial_stress": {"[1 1 0], [1 0 -1], [0 1 1]": {"HSE06": -246, "DD-r²SCAN": -251, "r²SCAN": -246}, "[1 -1 0], [1 0 1], [0 1 -1]": {"HSE06": -226, "DD-r²SCAN": -230, "r²SCAN": -225}}}}, {"charge": -1, "net_spin_μB": 1, "structure_in_HSE06": {"point_group_within_0.04_Å": "m", "in_words": "One Al has 1 N at 1.70 Å and 3 C at 1.77 to 1.79 Å, and lies on a site of C, which in the perfect crystal has 4 neighbours at a mean 1.53 Å. One N has 2 C at 1.41 Å and 1 Al at 1.70 Å, and lies 0.35 Å from a site of C, which in the perfect crystal has 4 neighbours at a mean 1.53 Å. The largest moments, in μB, are 0.42 on C and 0.20 on N.", "nearest_atoms_Å": ["Al -0.42 0.42 0.60", "N 0.42 -0.42 -0.60", "C 1.29 0.48 -1.25", "C -0.48 -1.29 -1.25", "C -1.48 -0.55 1.64", "C 0.55 1.48 1.64", "C -1.48 1.48 -0.38", "C 1.42 -1.42 0.80"]}, "Bader_charges_and_volumes_in_HSE06": "Al +2.43 e and 3.0 Å³; N -1.44 e and 8.1 Å³", "elastic_dipole_eV": {"HSE06": [28.3, 28.3, 42.8, -7.8, 7.8, -1.1], "DD-r²SCAN": [28.5, 28.5, 43.3, -8.0, 8.0, -1.3], "r²SCAN": [27.7, 27.7, 42.1, -7.8, 7.8, -1.3]}, "relaxation_volume_Å3": {"HSE06": 11.3, "DD-r²SCAN": 11.4, "r²SCAN": 11.5}, "relaxation_volume_with_the_Fermi_level_at_the_conduction_band_Å3": {"HSE06": 10.4, "DD-r²SCAN": 10.5, "r²SCAN": 10.7}, "slopes_of_the_formation_energy": {"meV_per_%_of_biaxial_strain": {"(0 0 1)": {"HSE06": -462, "DD-r²SCAN": -474, "r²SCAN": -464}, "(0 1 0), (1 0 0)": {"HSE06": -642, "DD-r²SCAN": -655, "r²SCAN": -638}}, "meV_per_%_of_strain_under_uniaxial_stress": {"[1 1 0]": {"HSE06": -218, "DD-r²SCAN": -221, "r²SCAN": -215}, "[1 -1 0], [1 0 -1], [0 1 1]": {"HSE06": -240, "DD-r²SCAN": -245, "r²SCAN": -238}, "[1 0 1], [0 1 -1]": {"HSE06": -397, "DD-r²SCAN": -405, "r²SCAN": -394}}}}], "levels": [{"transition": "(+1/0)", "notes": ["In r²SCAN it lies outside the gap."], "above_the_valence_band_eV": {"HSE06": 0.02, "DD-r²SCAN": 0.14, "r²SCAN": -0.25}, "growth_of_its_distance_from_the_valence_band_meV_per_GPa": {"HSE06": 0, "DD-r²SCAN": 0, "r²SCAN": 0}, "growth_of_its_distance_from_the_conduction_band_meV_per_GPa": {"HSE06": 6, "DD-r²SCAN": 6, "r²SCAN": 6}}, {"transition": "(0/-1)", "above_the_valence_band_eV": {"HSE06": 4.78, "DD-r²SCAN": 4.76, "r²SCAN": 4.01}, "growth_of_its_distance_from_the_valence_band_meV_per_GPa": {"HSE06": 13, "DD-r²SCAN": 13, "r²SCAN": 13}, "growth_of_its_distance_from_the_conduction_band_meV_per_GPa": {"HSE06": -8, "DD-r²SCAN": -8, "r²SCAN": -8}}], "agreement_of_the_methods": "Each of the defect's volumes and slopes has 3 methods. Of the 22 that aren't close to zero, they agree on every sign, and their range is a median 3% of the largest size. They agree on the order of the charges' volumes.", "series_in_HSE06": {"hydrostatic_pressure": {"volume_change_%": [-1.5, 0.0, 1.5], "pressure_GPa": [7.27, 0.0, -6.85], "band_gap_eV": [5.366, 5.328, 5.291], "charge_+1": {"change_in_formation_energy_meV": [413, 0, -404], "the_same_at_the_conduction_band_meV": [451, 0, -441], "mean_distance_from_Al_to_its_1_nearest_N_Å": [1.742, 1.749, 1.757], "mean_distance_from_N_to_its_3_nearest_C_Å": [1.494, 1.502, 1.51]}, "charge_0": {"change_in_formation_energy_meV": [410, 0, -402], "mean_distance_from_Al_to_its_3_nearest_C_Å": [1.754, 1.762, 1.77], "mean_distance_from_N_to_its_3_nearest_C_Å": [1.49, 1.498, 1.506]}, "charge_-1": {"change_in_formation_energy_meV": [501, 0, -493], "mean_distance_from_Al_to_its_1_nearest_N_Å": [1.694, 1.701, 1.708], "mean_distance_from_N_to_its_2_nearest_C_Å": [1.403, 1.408, 1.413]}, "(+1/0)_above_the_valence_band_eV": [0.016, 0.018, 0.021], "(0/-1)_above_the_valence_band_eV": [4.876, 4.785, 4.694]}, "biaxial_strain_on_(0 0 1)_unless_another_is_named": {"strain_%": [-2.0, -1.0, 0.0, 1.0, 2.0], "stress_GPa": [-26.73, -12.88, 0.0, 11.97, 23.08], "volume_change_per_unit_strain": 1.76, "band_gap_eV": [5.069, 5.2, 5.328, 4.952, 4.591], "rise_of_the_valence_top_beyond_its_mean_slope_meV": [146, 69, 0, 130, 254], "what_spin–orbit_coupling_would_add_to_that_rise_meV": [0, 0, 0, -5, -5], "charge_+1": {"plane": ["(0 0 1)", "(0 0 1)", null, "(1 0 0)", "(1 0 0)"], "change_in_formation_energy_meV": [997, 510, 0, -390, -791], "the_same_at_the_conduction_band_meV": [738, 382, 0, -766, -1528], "mean_distance_from_Al_to_its_1_nearest_N_Å": [1.73, 1.739, 1.749, 1.757, 1.765], "mean_distance_from_N_to_its_3_nearest_C_Å": [1.483, 1.493, 1.502, 1.511, 1.52]}, "charge_0": {"change_in_formation_energy_meV": [949, 476, 0, -477, -955], "mean_distance_from_Al_to_its_3_nearest_C_Å": [1.744, 1.753, 1.762, 1.772, 1.781], "mean_distance_from_N_to_its_3_nearest_C_Å": [1.48, 1.489, 1.498, 1.507, 1.516]}, "charge_-1": {"plane": ["(0 0 1)", "(0 0 1)", null, "(0 1 0)", "(0 1 0)"], "change_in_formation_energy_meV": [755, 387, 0, -774, -1547], "mean_distance_from_Al_to_its_1_nearest_N_Å": [1.687, 1.694, 1.701, 1.71, 1.719], "mean_distance_from_N_to_its_2_nearest_C_Å": [1.389, 1.398, 1.408, 1.413, 1.417]}, "(+1/0)_above_the_valence_band_eV": [-0.03, -0.016, 0.018, -0.069, -0.145], "notes": ["At -2%, -1%, +1% and +2%, (+1/0) lies in the valence band, so the charge +1 isn't stable in the gap there, though the supercell holds it."], "(0/-1)_above_the_valence_band_eV": [4.591, 4.697, 4.785, 4.488, 4.193]}, "uniaxial_stress_along_[1 1 0]_unless_another_is_named": {"strain_%": [-1.0, 0.0, 1.0], "stress_GPa": [-12.67, 0.0, 11.93], "volume_change_per_unit_strain": 0.87, "band_gap_eV": [5.247, 5.328, 5.13], "rise_of_the_valence_top_beyond_its_mean_slope_meV": [52, 0, 63], "what_spin–orbit_coupling_would_add_to_that_rise_meV": [-4, 0, -4], "charge_+1": {"direction": ["[1 -1 0]", null, "[0 1 1]"], "change_in_formation_energy_meV": [237, 0, -215], "the_same_at_the_conduction_band_meV": [156, 0, -413], "mean_distance_from_Al_to_its_1_nearest_N_Å": [1.745, 1.749, 1.752], "mean_distance_from_N_to_its_3_nearest_C_Å": [1.495, 1.502, 1.509]}, "charge_0": {"direction": ["[1 -1 0]", null, "[1 1 0]"], "change_in_formation_energy_meV": [224, 0, -247], "mean_distance_from_Al_to_its_3_nearest_C_Å": [1.758, 1.762, 1.767], "mean_distance_from_N_to_its_3_nearest_C_Å": [1.495, 1.498, 1.504]}, "charge_-1": {"direction": ["[1 1 0]", null, "[1 0 1]"], "change_in_formation_energy_meV": [165, 0, -465], "mean_distance_from_Al_to_its_1_nearest_N_Å": [1.698, 1.701, 1.704], "mean_distance_from_N_to_its_2_nearest_C_Å": [1.401, 1.408, 1.41]}, "(+1/0)_above_the_valence_band_eV": [0.006, 0.018, -0.013], "notes": ["At +1%, (+1/0) lies in the valence band, so the charge +1 isn't stable in the gap there, though the supercell holds it."], "(0/-1)_above_the_valence_band_eV": [4.726, 4.785, 4.567]}}, "run_times": ["HSE06 relaxation and search for lower states of the perfect supercell, in the DFT code (256 atoms): 982 s on 8 vCPUs (AMD EPYC).", "HSE06 relaxation and search for lower states, in the DFT code, 3 runs (256 atoms): 28 to 39 s each on one H100.", "HSE06 relaxations and searches for lower states under strain of the perfect supercell, in the DFT code, 5 runs (256 atoms): 34 to 77 s each on one H200.", "HSE06 relaxations and searches for lower states under strain of the perfect supercell, in the DFT code, 3 runs (256 atoms): 41 to 68 s each on one H100.", "HSE06 relaxations and searches for lower states under strain, in the DFT code, 3 runs (256 atoms): 142 to 179 s each on one H100.", "DD-r²SCAN relaxation and search for lower states of the perfect supercell, in the DFT code (256 atoms): 31 s on one H200.", "DD-r²SCAN relaxation and search for lower states, in the DFT code, 3 runs (256 atoms): 31 to 39 s each on one H100.", "r²SCAN relaxation and search for lower states of the perfect supercell, in the DFT code (256 atoms): 198 s on 8 vCPUs (AMD EPYC).", "r²SCAN relaxation and search for lower states, in the DFT code, 3 runs (256 atoms): 144 to 245 s each on 8 vCPUs (AMD EPYC, AMD EPYC 9755)."]}